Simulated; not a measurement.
{"material": "P-3m1 La₂O₃(0001) on R-3m SnSb₂Te₄(0001)", "family": "junctions of semiconductors and insulators", "design": {"substrate": "SnSb2Te4", "film": "La2O3", "fit": 1}, "method": "One abrupt interface between two stoichiometric slabs in vacuum, at 0 K, with the film strained to the substrate. Indices are on the axes of each space group's standard setting. Each crystal was relaxed beforehand in r²SCAN+rVV10 in VASP. The learned potential PET-MAD ranked its faces and endings, and with D3 chose the arrangement, and but for magnetic metals and some other magnets set the film's thinning and inner displacements and each slab's far face, which DFT holds as they are. r²SCAN+rVV10 in our DFT code (PAW, 480 eV, dipole correction) relaxed up to 6 Å on each side of the interface, and the same atoms of each slab alone, for up to three pairs of endings. The values are those of the pair with the highest work of separation less the cost of its two cuts, which is the potential's less what the bare slabs gain in DFT. Band edges are those of the unstrained bulk crystals in HSE06, plus any spin–orbit shift from r²SCAN in VASP, lined up by the atoms' potentials in each slab's middle, and followed to the interface along any field there.", "check_against_measurements": {"summary": "The valence offsets were compared with published measurements on 103 pairs, whatever face was measured, and the conduction offsets on 40, many of them derived from measured gaps. They were 0.91 and 0.93 eV off (root mean square). Half of the valence offsets were within 0.38 eV, but 19 missed by over 1 eV, and the worst by 3.9 eV. Sorted afterwards, those with a face that is said to be made neutral by a partly filled plane, or with a warning of a field, did no better than predicting no change, and those with a gap of over 6 eV were about 1.2 eV off. The work and the dipole are unchecked. About a fifth of the library was added after this comparison: most of its magnets, ordered alloys and semimetals, every crystal of over 24 atoms, and those with Pr, Nd or a noble gas.", "properties": {"valence offset": {"bar": "missed, with a mean error in a change of 0.92 eV, against a bar of 0.35 and 1.76 for predicting no change", "least_change_taken_as_resolved": "0.95 eV"}, "conduction offset": {"bar": "missed, with a mean error in a change of 0.70 eV, against a bar of 0.35 and 1.42 for predicting no change", "least_change_taken_as_resolved": "0.95 eV"}}}, "known_limit": "Our DFT code often warns that a k-mesh, which is shifted off Γ, lacks the crystal's symmetry. For 107 bulk crystals with that warning, the HSE06 gaps were within 0.1 eV of VASP's. Its effect on the slabs is untested.", "warnings": ["Spin–orbit coupling may close or invert SnSb₂Te₄'s gap, which these edges don't allow for, so they may be out by a few tenths of an eV.", "Nothing tests how far the two crystals would react in time, or whether this interface could be grown. Other faces, endings or oxygen contents can give very different values."], "substrate": {"formula": "SnSb2Te4", "space_group": "R-3m", "lattice_lengths_A": [4.333, 4.333, 42.31], "face": "(0001)", "cells_in_the_ending": 1, "outer_planes_before_relaxing": "Te, Sb at 1.7 Å", "on_the_relaxed_bare_face": "each element's outermost atom lies at a depth of 0.0 Å for Te, 1.7 Å for Sb and 5.5 Å for Sn", "hse06_gap_eV": 0.22, "r2scan_rvv10_gap_without_spin_orbit_coupling_eV": 0.43, "spin_orbit_coupling_included": true, "bare_ionisation_energy_eV": 4.77, "bare_electron_affinity_eV": 4.56}, "film": {"formula": "La2O3", "space_group": "P-3m1", "lattice_lengths_A": [3.924, 3.924, 6.077], "face": "(0001)", "cells_in_the_ending": 1, "outer_planes_before_relaxing": "O, La at 0.7 Å, O at 2.1 Å", "on_the_relaxed_bare_face": "each element's outermost atom lies at a depth of 0.0 Å for O and 0.7 Å for La", "note": "The lattice lengths are the unstrained crystal's, and the bare levels the strained film's.", "hse06_gap_eV": 5.27, "r2scan_rvv10_gap_without_spin_orbit_coupling_eV": 4.18, "spin_orbit_coupling_included": true, "bare_ionisation_energy_eV": 6.9, "bare_electron_affinity_eV": 1.62}, "fit": "4 cells of La₂O₃(0001) on 3 of SnSb₂Te₄(0001), with [2-1-10] along [10-10], in 48.8 Å² and 102 atoms; the film is strained by −4.4% and −4.4% in the plane and +5.5% along its normal", "values": {"valence_offset_eV": -2.15, "conduction_offset_eV": 2.91, "work_of_separation_J_per_m2": 0.29, "shortest_distance_across_A": 3.24, "interface_dipole_eV": -0.02, "alignment": "straddling (type I), with the lower conduction edge in SnSb₂Te₄ and the higher valence edge in SnSb₂Te₄"}, "standard_errors": {}, "definitions": {"valence_offset_eV": "The film's valence edge less the substrate's.", "conduction_offset_eV": "The film's conduction edge less the substrate's.", "work_of_separation_J_per_m2": "The energy to part the interface into two relaxed slabs, with the film still strained.", "shortest_distance_across_A": "The shortest distance between an atom of the substrate and one of the film.", "interface_dipole_eV": "How far joining raises the film's levels against the substrate's, from where a common vacuum level puts them."}, "search": ["the learned potential PET-MAD, with D3's dispersion, relaxed 32 placings, and has a work of separation of 0.40 J/m² for this one", "SnSb₂Te₄ ends, before relaxing and in one cell of its face, in Te, Sb at 1.7 Å", "La₂O₃ ends, before relaxing and in one cell of its face, in O, La at 0.7 Å, O at 2.1 Å"], "other_endings": [], "bonding": "shortest distance across 3.24 Å (O–Te, the film's atom first); contacts within 1.17 times their covalent radii and 0.7 Å of both atoms' shortest: La–Te 4.1 per nm² at 3.83–3.84 Å", "structure": {"cell_A": [[0.0, 7.505, 0.0], [-6.499, -3.752, 0.0], [0.0, 0.0, 60.48]], "symbols": "Te Sb Te Sn Te Sb Te Te Sb Te Sn Te Sb Te Te Sb Te Sn Te Sb Te Te Sb Te Sn Te Sb Te Te Sb Te Sn Te Sb Te Te Sb Te Sn Te Sb Te O La O La O O La O La O O La O La O O La O La O O La O La O O La O La O O La O La O O La O La O O La O La O O La O La O O La O La O O La O La O", "substrate_atoms": 42, "positions_from_the_learned_potential_A": [[-2.16, 1.25, 7.51], [-4.33, 0.01, 9.18], [-4.33, 2.5, 11.16], [-2.17, 1.25, 13.04], [-4.33, 0.0, 14.92], [-4.33, 2.5, 16.89], [-2.17, 1.25, 18.55], [-4.33, 0.0, 21.63], [-4.33, 2.5, 23.28], [-2.17, 1.25, 25.26], [-4.33, -0.0, 27.14], [-4.37, 2.51, 29.03], [-2.16, 1.23, 31.03], [-2.21, 3.7, 32.64], [-4.33, -2.5, 7.51], [-6.5, -3.75, 9.18], [-0.0, 2.5, 11.16], [-4.33, 5.0, 13.04], [-6.5, 3.75, 14.92], [-0.0, 2.5, 16.89], [-4.33, 5.0, 18.55], [-6.5, 3.75, 21.63], [-6.5, -1.25, 23.28], [-4.33, 5.0, 25.26], [0.0, 0.0, 27.14], [-6.49, -1.2, 29.02], [-4.34, 4.99, 30.99], [-4.25, 0.01, 32.64], [-6.5, 1.25, 7.51], [-2.16, 3.76, 9.18], [-2.17, -1.25, 11.16], [-6.5, 1.25, 13.04], [-2.17, 3.75, 14.92], [-2.17, 6.25, 16.89], [-0.0, 5.0, 18.55], [-2.17, 3.75, 21.63], [-2.17, 6.25, 23.28], [-0.0, 5.0, 25.26], [-2.17, 3.75, 27.14], [-2.16, 6.21, 29.04], [-0.01, 5.01, 30.94], [-0.06, 0.05, 32.68], [-6.48, 1.59, 52.97], [-5.4, -0.29, 52.23], [-1.06, 3.47, 50.63], [-6.48, 1.59, 49.05], [-5.4, -0.29, 48.3], [-6.48, 1.59, 46.53], [-5.4, -0.29, 45.8], [-1.06, 3.46, 44.22], [-6.48, 1.59, 42.64], [-5.4, -0.29, 41.91], [-6.48, 1.59, 40.14], [-5.4, -0.29, 39.38], [-1.08, 3.47, 37.84], [-6.49, 1.59, 36.24], [-5.47, -0.31, 35.54], [-6.48, -2.17, 52.97], [-5.4, 3.46, 52.23], [-1.06, -0.29, 50.63], [-6.48, -2.17, 49.05], [-5.4, 3.46, 48.3], [-6.48, -2.17, 46.53], [-5.4, 3.46, 45.8], [-1.06, -0.29, 44.22], [-6.48, -2.17, 42.64], [-5.4, 3.46, 41.91], [-6.48, -2.17, 40.15], [-5.4, 3.46, 39.39], [-1.06, -0.28, 37.82], [-0.0, 1.56, 36.22], [-5.35, 3.44, 35.56], [-3.23, 3.46, 52.97], [-2.15, 1.59, 52.23], [-4.31, 1.59, 50.63], [-3.23, 3.46, 49.05], [-2.15, 1.59, 48.3], [-3.23, 3.46, 46.53], [-2.15, 1.59, 45.8], [-4.31, 1.58, 44.22], [-3.23, 3.46, 42.64], [-2.15, 1.59, 41.91], [-3.23, 3.46, 40.15], [-2.15, 1.58, 39.39], [-4.31, 1.57, 37.84], [-3.2, 3.47, 36.23], [-2.16, 1.57, 35.5], [-3.23, -0.29, 52.97], [-2.15, 5.34, 52.23], [-4.31, -2.16, 50.63], [-3.23, -0.29, 49.05], [-2.15, 5.34, 48.3], [-3.23, -0.29, 46.53], [-2.15, 5.34, 45.8], [-4.31, -2.17, 44.22], [-3.23, -0.29, 42.64], [-2.15, 5.34, 41.91], [-3.23, -0.29, 40.15], [-2.16, 5.34, 39.39], [-4.31, -2.16, 37.84], [-3.27, -0.28, 36.19], [-2.15, 5.38, 35.52]], "relaxed_positions_A": [[-2.16, 1.25, 7.51], [-4.33, 0.01, 9.18], [-4.33, 2.5, 11.16], [-2.17, 1.25, 13.04], [-4.33, 0.0, 14.92], [-4.33, 2.5, 16.89], [-2.17, 1.25, 18.55], [-4.33, 0.0, 21.63], [-4.33, 2.5, 23.28], [-2.17, 1.25, 25.26], [-4.33, 0.0, 27.14], [-4.36, 2.51, 29.01], [-2.17, 1.25, 31.0], [-2.18, 3.72, 32.65], [-4.33, -2.5, 7.51], [-6.5, -3.75, 9.18], [-0.0, 2.5, 11.16], [-4.33, 5.0, 13.04], [-6.5, 3.75, 14.92], [0.0, 2.5, 16.89], [-4.33, 5.0, 18.55], [-6.5, 3.75, 21.63], [-6.5, -1.25, 23.28], [-4.33, 5.0, 25.26], [0.0, 0.0, 27.14], [-6.48, -1.22, 29.01], [-4.33, 5.01, 31.0], [-4.27, 0.02, 32.64], [-6.5, 1.25, 7.51], [-2.16, 3.76, 9.18], [-2.17, -1.25, 11.16], [-6.5, 1.25, 13.04], [-2.17, 3.75, 14.92], [-2.17, 6.25, 16.89], [0.0, 5.0, 18.55], [-2.17, 3.75, 21.63], [-2.17, 6.25, 23.28], [0.0, 5.0, 25.26], [-2.17, 3.75, 27.14], [-2.16, 6.23, 29.02], [-0.01, 5.02, 30.96], [-0.05, 0.04, 32.65], [-6.48, 1.58, 53.08], [-5.4, -0.3, 52.34], [-1.06, 3.46, 50.74], [-6.48, 1.57, 49.17], [-5.4, -0.3, 48.42], [-6.48, 1.57, 46.65], [-5.4, -0.3, 45.91], [-1.07, 3.45, 44.34], [-6.48, 1.57, 42.76], [-5.4, -0.3, 42.02], [-6.48, 1.57, 40.23], [-5.4, -0.31, 39.49], [-1.08, 3.45, 37.92], [-6.49, 1.58, 36.37], [-5.45, -0.32, 35.64], [-6.48, -2.18, 53.08], [-5.4, 3.45, 52.34], [-1.06, -0.3, 50.74], [-6.48, -2.18, 49.17], [-5.4, 3.45, 48.42], [-6.48, -2.18, 46.65], [-5.4, 3.45, 45.91], [-1.07, -0.3, 44.34], [-6.48, -2.18, 42.76], [-5.4, 3.45, 42.02], [-6.48, -2.18, 40.23], [-5.4, 3.45, 39.49], [-1.07, -0.3, 37.92], [0.01, 1.55, 36.34], [-5.36, 3.43, 35.65], [-3.23, 3.45, 53.08], [-2.15, 1.57, 52.34], [-4.31, 1.58, 50.74], [-3.24, 3.45, 49.17], [-2.15, 1.57, 48.42], [-3.23, 3.45, 46.65], [-2.15, 1.58, 45.91], [-4.32, 1.57, 44.34], [-3.23, 3.45, 42.76], [-2.15, 1.57, 42.02], [-3.23, 3.45, 40.24], [-2.15, 1.57, 39.5], [-4.31, 1.56, 37.93], [-3.21, 3.45, 36.33], [-2.15, 1.56, 35.61], [-3.23, -0.3, 53.08], [-2.15, 5.33, 52.34], [-4.31, -2.17, 50.74], [-3.24, -0.3, 49.17], [-2.15, 5.33, 48.42], [-3.23, -0.3, 46.65], [-2.15, 5.33, 45.91], [-4.32, -2.18, 44.34], [-3.23, -0.3, 42.76], [-2.15, 5.33, 42.02], [-3.24, -0.3, 40.24], [-2.16, 5.33, 39.5], [-4.31, -2.18, 37.93], [-3.26, -0.3, 36.32], [-2.14, 5.36, 35.62]], "largest_force_eV_per_A": 0.051}, "notes_on_the_results": {"warnings": ["In the slab of La₂O₃, the elements' potentials have shifted from the bulk's by amounts that differ by 0.42 eV, and their mean places its edges."]}, "run_times": ["structure search with the learned potential PET-MAD and D3 (102 atoms): 96 s on 16 vCPUs (Intel Xeon).", "r²SCAN+rVV10 potentials and edges of a bulk crystal in our DFT code, 2 runs (5 to 7 atoms): 6 s each on 16 vCPUs (AMD EPYC).", "HSE06 band edges of a bulk crystal in our DFT code, 2 runs (5 to 7 atoms): 7 to 11 s each on 16 vCPUs (AMD EPYC).", "r²SCAN+rVV10 relaxation of a slab in our DFT code, 3 runs (42 to 102 atoms): 42 to 1,107 s each on 16 vCPUs (AMD EPYC, Intel Xeon).", "r²SCAN+rVV10 single point of a slab in our DFT code, 3 runs (42 to 102 atoms): 19 to 812 s each on 16 vCPUs (AMD EPYC, Intel Xeon)."]}